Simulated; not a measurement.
{"formula": "Sr4Hf3SnO12", "space_group": "P-1", "property": "orbital make-up of the electronic states", "method": {"name": "r²SCAN, with Löwdin's projections of the states", "program": "our DFT code", "known_error": "In our tests on 61 crystals, our DFT code and VASP agreed within 0.05 eV on a centre and 1 point on a share nine times in ten, but another choice of orbitals often changes a share by 10 to 60% of itself, and typically moves a centre by 0.1 eV, or by 0.3 for an early metal's d and 0.7 for a metal's p."}, "notes": ["Our DFT code projects the states on free atoms' orbitals, made orthogonal by Löwdin's method, and our own script averages over energy, so counts and shares are approximate.", "A shell's centre is the mean energy of the middle 80% of its filled states, over all its element's atoms, and its marks are the means around their 10% and 90% points. Its count includes its share of the bonds, so a formally empty shell has one too.", "What a shell has below the lowest energy that is counted, as in the 2s bands of N, O and F, is left out, so its count can be short.", "Energies are from the valence-band top, and states are counted down to −12 eV, or −17 for Sn 5s. A shell may have gaps between its marks, so its centre is a mean and needn't be a level. Weight in a distant band can pull a mark far out, and the centre too.", "The shares of the highest filled and the lowest empty state are means over any states that are degenerate with them. Those within 0.3 eV can differ, since a flatter band nearby can outweigh that state.", "The rest of the states lies in shells that aren't named, such as most elements' outer s, or in no orbital, as between the atoms. At the lowest empty state it is so large that the named shells are a poor description. Most metals' empty p shells aren't projected on, so their neighbours' counts and shares take in part of that weight.", "The empty d shell of Sr is projected on for the shares, and not for the counts.", "The d shell of Sr is wide enough to take in part of the neighbours' states, so its weight in the filled states can be too high.", "These states are calculated without spin–orbit coupling, which would split Hf 5d and Sn 5p.", "The remaining notes are on the crystal's structure and ground state.", "The gap in r²SCAN is typically 20 to 30% too narrow, by our tests."], "values": {"filled_shells": {"Hf 5d": {"electrons_per_atom": 1.8, "centre_eV": -2.64, "lower_mark_eV": -3.7, "upper_mark_eV": -1.4}, "Sn 5s": {"electrons_per_atom": 0.6, "centre_eV": -6.06, "lower_mark_eV": -6.4, "upper_mark_eV": -5.4}, "Sn 5p": {"electrons_per_atom": 0.9, "centre_eV": -3.55, "lower_mark_eV": -4.1, "upper_mark_eV": -2.0}, "O 2p": {"electrons_per_atom": 5.1, "centre_eV": -1.6, "lower_mark_eV": -3.5, "upper_mark_eV": -0.3}}, "shares_within_0.3_eV_of_the_valence_band_top_percent": {"O 2p": 95, "Sr 4d": 2, "the rest": 2}, "shares_within_0.3_eV_of_the_conduction_band_bottom_percent": {"Hf 5d": 59, "Sn 5s": 12, "O 2p": 8, "Sr 4d": 5, "the rest": 16}, "shares_of_the_highest_filled_state_percent": {"O 2p": 96, "Sr 4d": 2, "the rest": 1}, "shares_of_the_lowest_empty_state_percent": {"Sn 5s": 27, "Hf 5d": 12, "O 2p": 12, "the rest": 49}}, "structure": {"cell": {"a": 5.757, "b": 5.779, "c": 8.146, "alpha": 90.03, "beta": 90.02, "gamma": 90.03}, "sites": [["Sr", "2i", 0.0061, 0.5249, 0.2511], ["Sr", "2i", 0.4955, 0.0256, 0.2514], ["Hf", "1a", 0, 0, 0], ["Hf", "1b", 0, 0, 0.5], ["Hf", "1e", 0.5, 0.5, 0], ["Sn", "1h", 0.5, 0.5, 0.5], ["O", "2i", 0.0668, 0.0145, 0.7498], ["O", "2i", 0.215, 0.285, 0.035], ["O", "2i", 0.2227, 0.2787, 0.4638], ["O", "2i", 0.2792, 0.7775, 0.4647], ["O", "2i", 0.2851, 0.7848, 0.0346], ["O", "2i", 0.4323, 0.5134, 0.749]], "relaxed_in": "r²SCAN", "starting_structure": "a guess, made by putting other elements into another crystal's structure, and relaxing or resizing it with learned potentials"}, "ground_state": {"method": "r²SCAN", "program": "our DFT code", "energy_above_hull_meV_per_atom": 0, "magnetic_order": "none"}, "run_times": {"this_property": ["Our DFT code, r²SCAN single point with density of states, 2 runs (20 atoms, 75 k-points, 700-point k-mesh for the density of states): 75 to 89 s each on 16 vCPUs (AMD EPYC).", "Of these, the runs added for the analysis of the shells (methods run: r²SCAN) used 20 vCPU-minutes.", "Of these, the runs added for the analysis of the band edges (methods run: r²SCAN) used 24 vCPU-minutes.", "A calculation may also rest on runs that weren't added for it."]}}